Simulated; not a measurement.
{"material": "Fm-3m TbTe(100) on P6₃/mmc Na₃As(0001)", "family": "metals on semiconductors and insulators", "design": {"substrate": "Na3As", "film": "TbTe", "fit": 1}, "method": "One abrupt interface between two stoichiometric slabs in vacuum, at 0 K, with the film strained to the substrate. Indices are on the axes of each space group's standard setting. Each crystal was relaxed beforehand in r²SCAN+rVV10 in VASP. The learned potential PET-MAD ranked its faces and endings, and with D3 chose the arrangement, and but for magnetic metals and some other magnets set the film's thinning and inner displacements and each slab's far face, which DFT holds as they are. r²SCAN+rVV10 in our DFT code (PAW, 480 eV, dipole correction) relaxed up to 6 Å on each side of the interface, and the same atoms of each slab alone, for up to three pairs of endings. The values are those of the pair with the highest work of separation less the cost of its two cuts, which is the potential's less what the bare slabs gain in DFT. Band edges are those of the unstrained bulk crystals in HSE06, plus any spin–orbit shift from r²SCAN in VASP, lined up by the atoms' potentials in each slab's middle, and followed to the interface along any field there.", "check_against_measurements": {"summary": "The barriers were compared with published measurements on 249 pairs, whatever face was measured and with a pair's two barriers related by its measured gap, and were 0.45 eV off for electrons and 0.53 for holes (root mean square), with the largest misses on wide gaps. Their differences between two substrates under one metal beat predicting none, though for electrons only narrowly without the gaps of over 5 eV, but those between two metals on one substrate didn't: they were 0.44 eV off against 0.38, though 70% of those measured at 0.2 eV or more had the right sign. The works were compared with those of 62 pairs, mostly from liquid drops on ceramics or glass and then raised by 28% (the median by which the solid metals' calculated surface energies exceed their liquids' measured surface tensions), and were 0.76 J/m² too high on average, most of all on nitrides, SiC and diamond, and their differences were worse than predicting none (1.04 against 0.54 J/m²). The dipole is unchecked. Where two metals' barriers were calculated to differ by 0.65 eV or more, the measured difference was typically a third of that, so a ranking of metals is the calculation's, and may not hold in real contacts. The 25 electron barriers that were calculated at 0.6 eV or less, with 1.5 eV or more for holes, were 0.5 eV too low on average. About a fifth of the library was added after this comparison: most of its magnets, ordered alloys and semimetals, every crystal of over 24 atoms, and those with Pr, Nd or a noble gas. Eleven electron barriers with those metals, seven of them Cr's, were then 0.77 eV off, or 0.43 without Cr on BN, which was 2.2 eV too low. Three more were stopped unfinished.", "properties": {"electron barrier": {"bar": "missed, with an error in a change of substrate of 0.63 eV, against a bar of 0.40 and 1.31 for predicting no change", "least_change_taken_as_resolved": "0.65 eV"}, "hole barrier": {"bar": "missed, with an error in a change of substrate of 0.80 eV, against a bar of 0.40 and 1.71 for predicting no change", "least_change_taken_as_resolved": "0.8 eV"}}, "failed": {"a barrier's change between two metals on one substrate": "an error of 0.44 eV, against a bar of 0.40 and 0.38 for predicting no change", "work of separation": "an error in a change of 1.04 J/m², against a bar of 0.45 and 0.54 for predicting no change"}}, "known_limit": "Against measurements of liquid metals on crystals with a gap, this method's works of separation did worse than predicting no change. They are those of ideal, clean faces, and can be many times the measured ones, above all on diamond, SiC and nitrides. Where our DFT code holds a lanthanide's 4f shell in the core, it uses pslibrary's PAW files with an added f projector. That projector was set by agreement with VASP, so a repeat in VASP isn't wholly independent.", "warnings": ["The 4f electrons of Tb are held in the core, as for a trivalent atom, by pslibrary's PAW files with an added f projector that was set by agreement with VASP.", "Nothing tests how far the two crystals would react in time, or whether this interface could be grown. Other faces, endings or oxygen contents can give very different values."], "caution": "Some of these results are doubtful; see the notes after them.", "substrate": {"formula": "Na3As", "space_group": "P6_3/mmc", "lattice_lengths_A": [5.011, 5.011, 8.929], "face": "(0001)", "cells_in_the_ending": 1, "outer_planes_before_relaxing": "Na, NaAs at 1.5 Å", "on_the_relaxed_bare_face": "each element's outermost atom lies at a depth of 0.0 Å for Na and 1.5 Å for As", "hse06_gap_eV": 0.72, "r2scan_rvv10_gap_without_spin_orbit_coupling_eV": 0.69, "spin_orbit_coupling_included": true, "bare_ionisation_energy_eV": 2.88, "bare_electron_affinity_eV": 2.16}, "film": {"formula": "TbTe", "space_group": "Fm-3m", "lattice_lengths_A": [6.145, 6.145, 6.145], "face": "(100)", "cells_in_the_ending": 1, "outer_planes_before_relaxing": "TbTe, TbTe at 3.1 Å", "on_the_relaxed_bare_face": "each element's outermost atom lies at a depth of 0.0 Å for Te and 0.7 Å for Tb", "note": "The lattice lengths are the unstrained crystal's, and the bare levels the strained film's.", "bare_work_function_eV": 3.3}, "fit": "8 cells of TbTe(100) on 7 of Na₃As(0001), with [01-1] along [1-100], in 152.2 Å² and 204 atoms; the film is strained by +0.9% and −0.1% in the plane and +0.1% along its normal", "values": {"electron_barrier_eV": -0.5, "hole_barrier_eV": 1.22, "work_of_separation_J_per_m2": 0.43, "shortest_distance_across_A": 2.86, "interface_dipole_eV": 1.63}, "standard_errors": {"electron_barrier_eV": 0.5, "hole_barrier_eV": 0.5, "interface_dipole_eV": 0.5}, "definitions": {"electron_barrier_eV": "The substrate's conduction edge less the Fermi level.", "hole_barrier_eV": "The Fermi level less the substrate's valence edge.", "work_of_separation_J_per_m2": "The energy to part the interface into two relaxed slabs, with the film still strained.", "shortest_distance_across_A": "The shortest distance between an atom of the substrate and one of the film.", "interface_dipole_eV": "How far joining raises the film's levels against the substrate's, from where a common vacuum level puts them.", "standard_errors": "Rough allowances for tied endings, a field in a slab, charge in r²SCAN's bands or a semimetal's gap on the k-mesh. They aren't statistical, and leave out the method's own error."}, "search": ["the learned potential PET-MAD, with D3's dispersion, relaxed 32 placings, and has a work of separation of 0.45 J/m² for this one", "Na₃As ends, before relaxing and in one cell of its face, in Na, NaAs at 1.5 Å", "TbTe ends, before relaxing and in one cell of its face, in TbTe, TbTe at 3.1 Å", "the potential has no spin, and was given Y in place of Tb"], "other_endings": [], "bonding": "shortest distance across 2.86 Å (Tb–As, the film's atom first); contacts within 1.17 times their covalent radii and 0.7 Å of both atoms' shortest: Tb–As 1.3 per nm² at 2.86 Å, Te–Na 7.9 per nm² at 2.92–3.47 Å, Tb–Na 2.6 per nm² at 3.61–3.76 Å", "structure": {"cell_A": [[0.0, 8.679, 0.0], [-17.537, -4.339, 0.0], [0.0, 0.0, 48.0]], "symbols": "Na Na As Na Na Na As Na Na Na As Na Na Na As Na Na Na As Na Na Na As Na Na Na As Na Na Na As Na Na Na As Na Na Na As Na Na Na As Na Na Na As Na Na Na As Na Na Na As Na Na Na As Na Na Na As Na Na Na As Na Na Na As Na Na Na As Na Na Na As Na Na Na As Na Na Na As Na Na Na As Na Na Na As Na Na Na As Na Na Na As Na Na Na As Na Na Na As Na Na Na As Na Na Na As Na Na Na As Na Na Na As Na Na Na As Na Na Na As Na Na Na As Na Tb Te Tb Te Tb Te Tb Te Tb Te Tb Te Tb Te Tb Te Tb Te Tb Te Tb Te Tb Te Tb Te Tb Te Tb Te Tb Te Tb Te Tb Te Tb Te Tb Te Tb Te Tb Te Tb Te Tb Te Tb Te Tb Te Tb Te Tb Te Tb Te Tb Te Tb Te Tb Te", "substrate_atoms": 140, "positions_from_the_learned_potential_A": [[-15.03, 2.89, 7.42], [-15.03, -0.0, 8.93], [-12.53, 1.44, 8.85], [-15.04, 2.89, 10.41], [-12.54, 1.44, 11.83], [-15.03, 0.0, 13.35], [-15.03, 2.89, 13.35], [-12.53, 1.45, 14.86], [-15.03, 2.89, 16.31], [-15.03, 0.0, 17.82], [-12.53, 1.45, 17.82], [-15.03, 2.89, 19.33], [-12.53, 1.45, 20.77], [-15.03, 0.0, 22.28], [-15.03, 2.89, 22.28], [-12.57, 1.27, 23.79], [-14.89, 2.82, 25.35], [-14.84, 0.12, 27.35], [-12.39, 1.54, 26.73], [-15.9, 3.41, 28.23], [-10.02, 2.89, 7.42], [-10.02, -0.0, 8.93], [-7.52, 1.44, 8.85], [-10.03, 2.89, 10.41], [-7.53, 1.44, 11.83], [-10.02, 0.0, 13.35], [-10.02, 2.89, 13.35], [-7.52, 1.45, 14.86], [-10.02, 2.89, 16.31], [-10.02, 0.0, 17.82], [-7.52, 1.45, 17.82], [-10.02, 2.89, 19.33], [-7.52, 1.45, 20.77], [-10.02, 0.0, 22.28], [-10.02, 2.89, 22.28], [-7.58, 1.5, 23.81], [-10.69, 3.36, 25.09], [-9.87, 0.19, 26.2], [-7.47, 1.4, 27.59], [-10.12, 2.86, 28.04], [-12.52, -1.45, 7.42], [-12.53, 4.34, 8.93], [-10.02, 5.78, 8.85], [-12.53, -1.45, 10.41], [-10.03, 5.78, 11.83], [-12.53, 4.34, 13.35], [-12.53, -1.45, 13.35], [-10.02, 5.79, 14.86], [-12.53, -1.45, 16.31], [-12.53, 4.34, 17.82], [-10.02, 5.79, 17.82], [-12.53, -1.45, 19.33], [-10.02, 5.79, 20.77], [-12.53, 4.34, 22.28], [-12.53, -1.45, 22.28], [-10.03, 5.97, 23.73], [-12.69, -1.57, 25.34], [-12.79, 4.46, 27.39], [-10.09, 5.85, 26.64], [-11.72, -0.93, 28.24], [-5.01, 2.89, 7.42], [-5.01, -0.0, 8.93], [-2.5, 1.44, 8.85], [-5.02, 2.89, 10.41], [-2.52, 1.44, 11.83], [-5.01, 0.0, 13.35], [-5.01, 2.89, 13.35], [-2.51, 1.45, 14.86], [-5.01, 2.89, 16.31], [-5.01, 0.0, 17.82], [-2.51, 1.45, 17.82], [-5.01, 2.89, 19.33], [-2.51, 1.45, 20.77], [-5.01, 0.0, 22.28], [-5.01, 2.89, 22.28], [-2.44, 1.46, 23.78], [-4.93, 2.99, 25.18], [-5.03, -0.22, 27.43], [-2.63, 1.44, 27.61], [-5.09, 3.16, 28.08], [-7.51, -1.45, 7.42], [-7.51, 4.34, 8.93], [-5.01, 5.78, 8.85], [-7.52, -1.45, 10.41], [-5.02, 5.78, 11.83], [-7.52, 4.34, 13.35], [-7.52, -1.45, 13.35], [-5.01, 5.79, 14.86], [-7.52, -1.45, 16.31], [-7.52, 4.34, 17.82], [-5.01, 5.79, 17.82], [-7.52, -1.45, 19.33], [-5.01, 5.79, 20.77], [-7.52, 4.34, 22.28], [-7.52, -1.45, 22.28], [-5.04, 5.74, 23.65], [-7.33, -1.7, 25.18], [-7.66, 4.25, 26.76], [-5.04, 5.65, 26.55], [-7.92, -1.55, 28.16], [-17.54, -1.45, 7.42], [-17.54, 4.34, 8.93], [-15.03, -2.9, 8.85], [-0.01, 2.89, 10.41], [-15.04, -2.89, 11.83], [0.0, 0.0, 13.35], [-17.54, -1.45, 13.35], [-15.03, -2.89, 14.86], [-17.54, -1.45, 16.31], [0.0, 0.0, 17.82], [-15.03, -2.89, 17.82], [-17.54, -1.45, 19.33], [-15.03, -2.89, 20.77], [0.0, 0.0, 22.28], [-17.54, -1.45, 22.28], [-15.02, -3.03, 23.76], [-16.99, -0.99, 25.1], [-0.22, 0.18, 26.17], [-15.23, -2.82, 26.69], [-17.46, -1.54, 28.06], [-2.5, 7.23, 7.42], [-2.5, 4.34, 8.93], [-17.54, 1.44, 8.85], [-2.51, 7.23, 10.41], [-0.01, 5.78, 11.83], [-2.51, 4.34, 13.35], [-2.51, 7.23, 13.35], [-0.0, 5.79, 14.86], [-2.51, 7.23, 16.31], [-2.51, 4.34, 17.82], [-0.0, 5.79, 17.82], [-2.51, 7.23, 19.33], [-0.0, 5.79, 20.77], [-2.51, 4.34, 22.28], [-2.51, 7.23, 22.28], [-17.5, 1.63, 23.73], [-2.67, 6.82, 25.16], [-2.42, 4.3, 27.03], [-17.53, 1.52, 26.65], [-2.13, 7.22, 28.16], [-9.44, 3.56, 39.97], [-7.24, 1.39, 40.58], [-7.24, 1.39, 37.47], [-9.43, 3.56, 37.04], [-9.49, 3.57, 33.93], [-7.23, 1.4, 34.04], [-7.33, 1.37, 30.39], [-9.45, 3.62, 30.88], [-9.44, -0.78, 39.97], [-7.24, 5.73, 40.58], [-7.24, 5.73, 37.47], [-9.43, -0.78, 37.04], [-9.47, -0.77, 33.86], [-7.29, 5.75, 34.37], [-7.23, 5.74, 31.45], [-9.51, -0.82, 30.79], [-13.82, 3.56, 39.97], [-11.63, 1.39, 40.58], [-11.62, 1.39, 37.47], [-13.81, 3.56, 37.04], [-13.8, 3.57, 33.76], [-11.64, 1.39, 34.33], [-11.69, 1.42, 31.35], [-13.83, 3.57, 30.64], [-13.82, -0.78, 39.97], [-11.63, 5.73, 40.58], [-11.62, 5.73, 37.47], [-13.81, -0.78, 37.04], [-13.82, -0.77, 33.75], [-11.65, 5.75, 34.37], [-11.7, 5.71, 31.41], [-13.81, -0.77, 30.63], [-0.67, 7.9, 39.97], [-16.01, 1.39, 40.58], [-16.01, 1.39, 37.47], [-0.66, 7.9, 37.04], [-0.61, 7.9, 33.88], [-15.96, 1.41, 34.37], [-15.93, 1.37, 31.42], [-0.58, 7.87, 30.81], [-0.67, 3.56, 39.97], [-16.01, -2.95, 40.58], [-16.01, -2.95, 37.47], [-0.66, 3.56, 37.04], [-0.59, 3.58, 33.92], [-15.98, -2.95, 34.35], [-15.94, -2.91, 31.37], [-0.65, 3.63, 30.87], [-5.05, -0.78, 39.97], [-2.86, 5.73, 40.58], [-2.85, 5.73, 37.47], [-5.05, -0.78, 37.04], [-5.04, -0.85, 33.86], [-2.79, 5.75, 34.37], [-2.87, 5.74, 31.45], [-5.05, -0.81, 30.73], [-5.05, 3.56, 39.97], [-2.86, 1.39, 40.58], [-2.85, 1.39, 37.47], [-5.05, 3.56, 37.04], [-5.04, 3.67, 34.02], [-2.86, 1.4, 34.05], [-2.78, 1.39, 30.4], [-5.05, 3.55, 30.98]], "relaxed_positions_A": [[-15.03, 2.89, 7.42], [-15.03, -0.0, 8.93], [-12.53, 1.44, 8.85], [-15.04, 2.89, 10.41], [-12.54, 1.44, 11.83], [-15.03, 0.0, 13.35], [-15.03, 2.89, 13.35], [-12.53, 1.45, 14.86], [-15.03, 2.89, 16.31], [-15.03, 0.0, 17.82], [-12.53, 1.45, 17.82], [-15.03, 2.89, 19.33], [-12.53, 1.45, 20.77], [-15.03, 0.0, 22.28], [-15.03, 2.89, 22.28], [-12.57, 1.28, 23.77], [-14.88, 2.81, 25.39], [-14.82, 0.11, 27.45], [-12.39, 1.5, 26.66], [-15.93, 3.44, 28.31], [-10.02, 2.89, 7.42], [-10.02, -0.0, 8.93], [-7.52, 1.44, 8.85], [-10.03, 2.89, 10.41], [-7.53, 1.44, 11.83], [-10.02, 0.0, 13.35], [-10.02, 2.89, 13.35], [-7.52, 1.45, 14.86], [-10.02, 2.89, 16.31], [-10.02, 0.0, 17.82], [-7.52, 1.45, 17.82], [-10.02, 2.89, 19.33], [-7.52, 1.45, 20.77], [-10.02, 0.0, 22.28], [-10.02, 2.89, 22.28], [-7.6, 1.52, 23.88], [-10.66, 3.35, 25.13], [-9.88, 0.16, 26.19], [-7.47, 1.38, 27.51], [-10.14, 2.78, 28.09], [-12.52, -1.45, 7.42], [-12.53, 4.34, 8.93], [-10.02, 5.78, 8.85], [-12.53, -1.45, 10.41], [-10.03, 5.78, 11.83], [-12.53, 4.34, 13.35], [-12.53, -1.45, 13.35], [-10.02, 5.79, 14.86], [-12.53, -1.45, 16.31], [-12.53, 4.34, 17.82], [-10.02, 5.79, 17.82], [-12.53, -1.45, 19.33], [-10.02, 5.79, 20.77], [-12.53, 4.34, 22.28], [-12.53, -1.45, 22.28], [-10.03, 5.97, 23.74], [-12.7, -1.55, 25.39], [-12.79, 4.45, 27.47], [-10.1, 5.85, 26.64], [-11.67, -0.89, 28.31], [-5.01, 2.89, 7.42], [-5.01, -0.0, 8.93], [-2.5, 1.44, 8.85], [-5.02, 2.89, 10.41], [-2.52, 1.44, 11.83], [-5.01, 0.0, 13.35], [-5.01, 2.89, 13.35], [-2.51, 1.45, 14.86], [-5.01, 2.89, 16.31], [-5.01, 0.0, 17.82], [-2.51, 1.45, 17.82], [-5.01, 2.89, 19.33], [-2.51, 1.45, 20.77], [-5.01, 0.0, 22.28], [-5.01, 2.89, 22.28], [-2.42, 1.47, 23.85], [-4.93, 2.92, 25.24], [-5.03, -0.25, 27.47], [-2.61, 1.41, 27.52], [-5.07, 3.1, 28.1], [-7.51, -1.45, 7.42], [-7.51, 4.34, 8.93], [-5.01, 5.78, 8.85], [-7.52, -1.45, 10.41], [-5.02, 5.78, 11.83], [-7.52, 4.34, 13.35], [-7.52, -1.45, 13.35], [-5.01, 5.79, 14.86], [-7.52, -1.45, 16.31], [-7.52, 4.34, 17.82], [-5.01, 5.79, 17.82], [-7.52, -1.45, 19.33], [-5.01, 5.79, 20.77], [-7.52, 4.34, 22.28], [-7.52, -1.45, 22.28], [-5.04, 5.71, 23.69], [-7.33, -1.7, 25.23], [-7.66, 4.26, 26.88], [-5.03, 5.63, 26.59], [-7.98, -1.53, 28.21], [-17.54, -1.45, 7.42], [-17.54, 4.34, 8.93], [-15.03, -2.9, 8.85], [-0.01, 2.89, 10.41], [-15.04, -2.89, 11.83], [0.0, 0.0, 13.35], [-17.54, -1.45, 13.35], [-15.03, -2.89, 14.86], [-17.54, -1.45, 16.31], [0.0, 0.0, 17.82], [-15.03, -2.89, 17.82], [-17.54, -1.45, 19.33], [-15.03, -2.89, 20.77], [0.0, 0.0, 22.28], [-17.54, -1.45, 22.28], [-15.02, -3.03, 23.77], [-16.99, -1.0, 25.14], [-0.2, 0.15, 26.17], [-15.22, -2.84, 26.65], [-17.45, -1.6, 28.11], [-2.5, 7.23, 7.42], [-2.5, 4.34, 8.93], [-17.54, 1.44, 8.85], [-2.51, 7.23, 10.41], [-0.01, 5.78, 11.83], [-2.51, 4.34, 13.35], [-2.51, 7.23, 13.35], [0.0, 5.79, 14.86], [-2.51, 7.23, 16.31], [-2.51, 4.34, 17.82], [0.0, 5.79, 17.82], [-2.51, 7.23, 19.33], [0.0, 5.79, 20.77], [-2.51, 4.34, 22.28], [-2.51, 7.23, 22.28], [-17.51, 1.63, 23.74], [-2.68, 6.87, 25.22], [-2.4, 4.29, 27.07], [-17.51, 1.52, 26.64], [-2.07, 7.22, 28.21], [-9.44, 3.56, 40.03], [-7.24, 1.39, 40.64], [-7.24, 1.39, 37.53], [-9.43, 3.56, 37.1], [-9.52, 3.58, 33.96], [-7.22, 1.4, 34.12], [-7.31, 1.36, 30.36], [-9.42, 3.62, 30.9], [-9.44, -0.78, 40.03], [-7.24, 5.73, 40.64], [-7.24, 5.73, 37.53], [-9.43, -0.78, 37.1], [-9.49, -0.77, 33.91], [-7.34, 5.75, 34.4], [-7.14, 5.76, 31.43], [-9.51, -0.81, 30.86], [-13.82, 3.56, 40.03], [-11.63, 1.39, 40.64], [-11.62, 1.39, 37.53], [-13.82, 3.56, 37.1], [-13.79, 3.57, 33.77], [-11.66, 1.39, 34.4], [-11.69, 1.43, 31.42], [-13.82, 3.57, 30.63], [-13.82, -0.78, 40.03], [-11.63, 5.73, 40.64], [-11.62, 5.73, 37.53], [-13.82, -0.78, 37.1], [-13.83, -0.76, 33.78], [-11.67, 5.76, 34.42], [-11.7, 5.69, 31.44], [-13.8, -0.77, 30.64], [-0.67, 7.9, 40.03], [-16.01, 1.39, 40.64], [-16.01, 1.39, 37.53], [-0.66, 7.9, 37.1], [-0.6, 7.91, 33.91], [-15.95, 1.42, 34.41], [-15.92, 1.36, 31.44], [-0.58, 7.88, 30.85], [-0.67, 3.56, 40.03], [-16.01, -2.95, 40.64], [-16.01, -2.95, 37.53], [-0.66, 3.56, 37.1], [-0.57, 3.56, 33.96], [-15.96, -2.96, 34.41], [-15.93, -2.9, 31.43], [-0.67, 3.63, 30.91], [-5.05, -0.78, 40.03], [-2.86, 5.73, 40.64], [-2.86, 5.73, 37.53], [-5.05, -0.78, 37.1], [-5.03, -0.9, 33.85], [-2.75, 5.74, 34.4], [-2.95, 5.77, 31.43], [-5.05, -0.77, 30.71], [-5.05, 3.56, 40.03], [-2.86, 1.39, 40.64], [-2.86, 1.39, 37.53], [-5.05, 3.56, 37.1], [-5.05, 3.71, 34.03], [-2.87, 1.4, 34.11], [-2.79, 1.37, 30.38], [-5.04, 3.5, 31.0]], "largest_force_eV_per_A": 0.034}, "notes_on_the_results": {"warnings": ["The Fermi level has reached r²SCAN's own conduction band, whose carriers hold it back, so the barriers are less sure. The edges are read just behind the relaxed atoms.", "A negative barrier's size isn't reliable, since the edges were corrected after the charge had settled, and the k-mesh misses the band's extremum. It means that there is little or no barrier, and that the other is about the gap.", "In the joined cell, through much of the slab of TbTe, some distances between neighbours have changed by about 0.3 Å beyond any strain, so it may no longer have the structure that is named."]}, "run_times": ["structure search with the learned potential PET-MAD and D3 (204 atoms): 229 s on 16 vCPUs (Intel Xeon).", "r²SCAN+rVV10 potentials and edges of a bulk crystal in our DFT code (8 atoms): 5 s on 16 vCPUs (AMD EPYC).", "HSE06 band edges of a bulk crystal in our DFT code (8 atoms): 8 s on 16 vCPUs (Intel Xeon).", "r²SCAN+rVV10 relaxation of a slab in our DFT code, 3 runs (64 to 204 atoms): 112 to 959 s each on 16 vCPUs (AMD EPYC, Intel Xeon).", "r²SCAN+rVV10 single point of a slab in our DFT code, 3 runs (64 to 204 atoms): 133 to 458 s each on 16 vCPUs (AMD EPYC)."]}